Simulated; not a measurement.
{"material": "amorphous Al₅₉Y₃₅Si₆ oxide", "family": "silicate, aluminate and oxynitride glasses", "design": {"Al": 59, "Mg": 0, "Sr": 0, "La": 0, "Y": 35, "Sc": 0, "Ta": 0, "Ti": 0, "nitrogen": 0}, "nominal_atomic_percent": {"Al": 23.32, "Y": 13.83, "Si": 2.37, "O": 60.47}, "method": "One small cell of this glass, which a learned potential quenched from the melt. r²SCAN in the DFT code relaxed the atoms without spin, in a cell whose volume the potential had set, and HSE06 was run on the result. A gap lies between a cell's highest filled and lowest empty levels at Γ, so tail and defect states count. The formation energy is from the elements' crystals and O₂ and N₂ molecules, with no correction. The quench is many orders of magnitude faster than any real melt's, and the glass has no hydrogen or pores, so a deposited film may be denser or lighter. This composition may crystallise or unmix when it is really melted.", "check_against_measurements": "None of these values has been checked against measurements.", "atoms_in_the_cell": {"Al": 19, "O": 49, "Si": 2, "Y": 11}, "shows_crystalline_order": false, "formation_energy_ev_per_atom": -3.359, "r2scan_gap_ev": 4.065, "hse06_gap_ev": 5.088, "relaxation": {"converged": true, "steps": 6, "energy_change_ev": -0.073, "largest_force_left_ev_per_angstrom": 0.032}, "structure_from_the_learned_potential": {"cubic_cell_side_angstrom": 10.09, "positions_angstrom": {"Al": [[0.867, 4.609, 6.956], [5.105, 9.656, 3.019], [9.331, 2.74, 8.149], [3.394, 9.831, 5.78], [1.575, 1.623, 10.052], [4.167, 6.147, 9.618], [5.717, 8.16, 6.986], [9.155, 3.027, 1.436], [9.155, 2.568, 4.884], [2.594, 7.518, 7.69], [8.346, 5.874, 2.404], [3.085, 2.253, 7.527], [5.807, 6.483, 4.049], [8.556, 8.112, 7.848], [3.683, 4.598, 2.664], [8.219, 0.379, 3.23], [1.299, 2.987, 2.888], [1.008, 8.869, 9.899], [2.426, 10.085, 2.69]], "O": [[4.673, 2.825, 6.904], [9.539, 8.977, 9.078], [9.504, 8.402, 6.391], [0.074, 4.465, 8.588], [7.212, 5.457, 3.682], [7.442, 3.019, 5.104], [6.457, 0.514, 3.594], [6.726, 3.919, 1.155], [4.956, 9.73, 6.606], [8.698, 2.638, 9.857], [2.086, 6.112, 6.556], [1.961, 4.596, 2.865], [9.126, 0.805, 4.694], [10.079, 2.882, 6.361], [2.217, 8.597, 6.243], [4.443, 3.028, 2.382], [5.703, 7.859, 2.876], [3.709, 9.651, 4.085], [3.221, 1.83, 9.332], [1.887, 1.485, 3.367], [4.958, 7.505, 0.302], [2.392, 3.811, 7.341], [3.675, 5.121, 0.949], [9.682, 3.242, 3.326], [6.955, 8.863, 8.022], [4.463, 5.368, 4.072], [0.705, 1.595, 8.566], [3.968, 9.976, 1.676], [5.929, 1.337, 9.221], [6.489, 9.355, 0.928], [8.07, 6.444, 7.964], [0.952, 2.879, 1.075], [4.383, 7.248, 7.73], [9.555, 6.902, 3.194], [7.659, 3.644, 7.676], [9.866, 5.392, 5.748], [6.111, 6.921, 5.727], [1.344, 8.679, 3.234], [0.681, 7.523, 0.95], [2.471, 6.329, 9.104], [5.162, 4.915, 8.812], [2.414, 8.912, 8.863], [1.419, 0.127, 0.909], [7.425, 6.764, 1.153], [8.477, 1.124, 7.652], [9.238, 4.854, 1.279], [2.48, 1.074, 6.426], [8.13, 1.679, 2.024], [8.973, 9.244, 2.208]], "Si": [[0.078, 8.168, 2.344], [6.223, 7.813, 1.261]], "Y": [[4.475, 9.768, 9.655], [0.773, 7.246, 5.142], [6.494, 1.653, 6.937], [7.942, 0.497, 9.824], [4.101, 5.007, 6.711], [7.823, 5.188, 6.121], [1.271, 5.227, 0.463], [7.784, 4.898, 9.492], [6.459, 2.94, 3.097], [0.314, 0.376, 6.677], [4.952, 3.166, 0.115]]}}, "structure_relaxed_by_dft": {"cubic_cell_side_angstrom": 10.09, "positions_angstrom": {"Al": [[0.864, 4.62, 6.961], [5.104, 9.664, 3.012], [9.345, 2.737, 8.151], [3.387, 9.825, 5.78], [1.582, 1.627, 10.048], [4.152, 6.156, 9.609], [5.706, 8.156, 6.983], [9.171, 3.019, 1.444], [9.159, 2.568, 4.891], [2.595, 7.52, 7.682], [8.354, 5.882, 2.401], [3.067, 2.236, 7.528], [5.812, 6.481, 4.045], [8.546, 8.094, 7.849], [3.683, 4.592, 2.653], [8.222, 0.386, 3.236], [1.311, 2.996, 2.895], [1.014, 8.886, 9.889], [2.423, 0.006, 2.695]], "O": [[4.664, 2.826, 6.923], [9.559, 8.989, 9.042], [9.493, 8.371, 6.383], [0.077, 4.484, 8.6], [7.214, 5.456, 3.667], [7.446, 3.022, 5.107], [6.459, 0.5, 3.605], [6.719, 3.886, 1.141], [4.942, 9.73, 6.62], [8.722, 2.637, 9.861], [2.06, 6.106, 6.585], [1.975, 4.599, 2.918], [9.135, 0.809, 4.697], [10.062, 2.903, 6.376], [2.215, 8.585, 6.232], [4.442, 3.024, 2.366], [5.697, 7.86, 2.869], [3.711, 9.649, 4.081], [3.235, 1.81, 9.338], [1.917, 1.503, 3.366], [4.957, 7.499, 0.301], [2.386, 3.803, 7.34], [3.646, 5.108, 0.933], [9.691, 3.223, 3.323], [6.946, 8.845, 8.023], [4.483, 5.35, 4.059], [0.732, 1.621, 8.556], [3.965, 10.005, 1.673], [5.95, 1.333, 9.213], [6.467, 9.368, 0.926], [8.067, 6.425, 7.955], [0.983, 2.898, 1.076], [4.379, 7.23, 7.733], [9.562, 6.908, 3.189], [7.654, 3.64, 7.692], [9.86, 5.389, 5.741], [6.114, 6.931, 5.716], [1.332, 8.696, 3.238], [0.662, 7.545, 0.944], [2.456, 6.343, 9.107], [5.157, 4.924, 8.817], [2.42, 8.909, 8.856], [1.406, 0.139, 0.907], [7.419, 6.761, 1.147], [8.483, 1.125, 7.673], [9.235, 4.851, 1.279], [2.471, 1.059, 6.424], [8.12, 1.679, 2.023], [8.969, 9.245, 2.214]], "Si": [[0.075, 8.176, 2.348], [6.221, 7.82, 1.254]], "Y": [[4.49, 9.772, 9.644], [0.78, 7.231, 5.14], [6.505, 1.658, 6.939], [7.957, 0.515, 9.831], [4.087, 4.982, 6.725], [7.821, 5.186, 6.124], [1.268, 5.233, 0.445], [7.791, 4.885, 9.484], [6.454, 2.959, 3.089], [0.31, 0.348, 6.71], [4.942, 3.182, 0.116]]}}, "run_times": ["a learned potential's quench at 7 K/ps in LAMMPS, 4 melts to a run, 4 runs (400 to 402 atoms): 2,467 to 4,592 s each on 4 vCPUs (AMD EPYC, Intel Xeon).", "a learned potential's quench of 6 small cells in LAMMPS (81 atoms): 138 s on 4 vCPUs (AMD EPYC).", "r²SCAN relaxation, 6 runs (81 atoms): 33 to 120 s each on 16 vCPUs (AMD EPYC, Intel Xeon).", "r²SCAN single point, 6 runs (81 atoms): 5 to 11 s each on 16 vCPUs (AMD EPYC).", "HSE06 single point, 6 runs (81 atoms): 11 to 36 s each on 16 vCPUs (AMD EPYC, Intel Xeon)."]}